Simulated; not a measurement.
{"series": "Adsorption of the methylaluminium chlorides on Si(100)-(2×1), with one Cl on each dimer atom", "what_changes": "the number of Cl", "about": "These values are gathered from the members' own records, and the series may have further members that aren't given here. A pair of members is compared in the methods that have both. The methods disagree on it if two put it in opposite orders, each by more than any stated margin, and it's otherwise too close to tell if one is within that margin. Signs are counted likewise. A percentage is null where the mean size is within the margin. Agreement between methods doesn't show that they're right.", "quantities": [{"quantity": "adsorption energy, in eV", "methods_and_checks": ["Plane-wave PAW DFT, with one adsorbate in a periodic slab's cell. A learned potential proposed the poses, r²SCAN+rVV10 relaxed the best, and the other functionals took its lowest structure, which they relaxed again on metals and left as it was elsewhere, so another form may be lower in them. Each value is for the lowest structure found in which the adsorbate stays whole, counted from the clean slab and the free adsorbate, and is negative for binding. A member that reacted in every start, or in effect in its lowest structure, is missing. Reactions weren't searched for and no barrier was calculated, so a member with no remark on a lower product may be only metastable too. Members can also differ in their cell, as each one's coverage shows, and unlike surfaces in their slab's thickness and in how fully they're ended."], "members": [{"member": "AlMe3", "note": "0.8 per nm²; no bond to the surface; counted from the monomer, though its vapour can be largely dimers; the search also met a lower product of a reaction, at -1.43 eV in r²SCAN+rVV10; its class is unchecked against measurements", "r²SCAN+rVV10": -0.38, "rev-vdW-DF2": -0.34, "RPBE-D3": -0.31, "HSE06-D3": -0.43, "ωB97M-V": -0.42}, {"member": "AlMe2Cl", "note": "0.8 per nm²; Al partly bonded to the surface's Cl at 2.84 Å; counted from the monomer, though its vapour can be largely dimers; the search also met a lower product of a reaction, at -1.24 eV in r²SCAN+rVV10; its class is unchecked against measurements", "r²SCAN+rVV10": -0.4, "rev-vdW-DF2": -0.36, "RPBE-D3": -0.31, "HSE06-D3": -0.46, "ωB97M-V": -0.44}, {"member": "AlMeCl2", "note": "0.8 per nm²; Al partly bonded to the surface's Cl at 2.69 Å; counted from the monomer, though its vapour can be largely dimers; the search also met a lower product of a reaction, at -1.06 eV in r²SCAN+rVV10; its class is unchecked against measurements", "r²SCAN+rVV10": -0.43, "rev-vdW-DF2": -0.38, "RPBE-D3": -0.31, "HSE06-D3": -0.51, "ωB97M-V": -0.46}, {"member": "AlCl3", "note": "0.8 per nm²; Al bonded to the surface's Cl at 2.56 Å; counted from the monomer, though its vapour can be largely dimers; its class is unchecked against measurements", "r²SCAN+rVV10": -0.48, "rev-vdW-DF2": -0.41, "RPBE-D3": -0.33, "HSE06-D3": -0.57, "ωB97M-V": -0.5}], "agreement": {"margin": 0.05, "all methods": {"on_each_member's_sign": {"agree": 4, "disagree": 0}, "on_each_pair's_order": {"agree": 0, "disagree": 0, "too_close_to_tell": 6}}, "rev-vdW-DF2 against r²SCAN+rVV10": {"on_each_member's_sign": {"agree": 4, "disagree": 0}, "on_each_pair's_order": {"agree": 1, "disagree": 0, "too_close_to_tell": 5}, "mean_difference": 0.05, "mean_absolute_difference_as_percent_of_the_mean_size": 11.8, "mean_absolute_difference_in_changes_between_members_as_percent_of_their_mean_size": 30.3}, "RPBE-D3 against r²SCAN+rVV10": {"on_each_member's_sign": {"agree": 4, "disagree": 0}, "on_each_pair's_order": {"agree": 0, "disagree": 0, "too_close_to_tell": 6}, "mean_difference": 0.107, "mean_absolute_difference_as_percent_of_the_mean_size": 25.4, "mean_absolute_difference_in_changes_between_members_as_percent_of_their_mean_size": 81.8}, "HSE06-D3 against r²SCAN+rVV10": {"on_each_member's_sign": {"agree": 4, "disagree": 0}, "on_each_pair's_order": {"agree": 2, "disagree": 0, "too_close_to_tell": 4}, "mean_difference": -0.07, "mean_absolute_difference_as_percent_of_the_mean_size": 16.6, "mean_absolute_difference_in_changes_between_members_as_percent_of_their_mean_size": 42.4}, "ωB97M-V against r²SCAN+rVV10": {"on_each_member's_sign": {"agree": 4, "disagree": 0}, "on_each_pair's_order": {"agree": 2, "disagree": 0, "too_close_to_tell": 4}, "mean_difference": -0.0325, "mean_absolute_difference_as_percent_of_the_mean_size": 7.7, "mean_absolute_difference_in_changes_between_members_as_percent_of_their_mean_size": 21.2}}}]}